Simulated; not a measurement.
{"series": "Reactions of CoCl2 in the gas: insertion at Co–Cl", "what_changes": "the other molecule", "about": "These values are gathered from the members' own records, and the series may have further members that aren't given here. A pair of members is compared in the methods that have both. The methods disagree on it if two put it in opposite orders, each by more than any stated margin, and it's otherwise too close to tell if one is within that margin. Signs are counted likewise. A percentage is null where the mean size is within the margin. Agreement between methods doesn't show that they're right.", "quantities": [{"quantity": "the reaction's enthalpy at 298 K, in kJ/mol", "methods_and_checks": ["Single points in def2-TZVPD in PySCF, on ωB97X-D3(BJ) structures (or in a few cases ωB97X-V's) that the learned potential OrbMol-v2 proposed, with harmonic thermal terms. Each is one reaction of free molecules in the gas, which was listed by rule, and the pair may react faster in another way. Against measurements on small molecules, ωB97M-V missed three of our five marks. Its reaction enthalpies are off by 7 kJ/mol on average (8%) in 27 cases with no transition metal, which passed, and by 20 (24%) in 14 with one, which missed. Its 16 rates of abstraction are off threefold on average, which passed. Its 12 other rates are off twentyfold, and their changes between like cases by 106%, which missed. The worst are its only two of transition metals: Ti(NMe2)4 with NH3 is ten million times too slow, for no known reason, and Fe(CO)4 with H2, which changes spin, 20,000 times too fast. Its 20 activation energies are off by 7 kJ/mol (42%), which missed. In that order CCSD(T), which lacks that Ti case, is off by 6%, 16%, elevenfold, eightfold and 21%. Four more cases have no calculated rate. Nearly all the rates are of silanes and germanes, and none is of Mo, W, Ru, Rh or Ir, nor of an exchange between centres, a silylation, an addition to an oxo or a transfer of O."], "members": [{"member": "CoCl2 + SiCl2 → Co(SiCl3)Cl (CoCl2 as a quartet) (Co(SiCl3)Cl as a quartet)", "note": "Its own record has doubts.", "ωB97M-V": -86.9, "PW6B95-D3(BJ)": -95.7, "PBE0-D3(BJ)": -113.7, "r²SCAN-D4": -106.8}, {"member": "CoCl2 + SiF2 → Co(SiClF2)Cl (CoCl2 as a quartet) (Co(SiClF2)Cl as a quartet)", "note": "Its own record has doubts.", "ωB97M-V": -78.2, "PW6B95-D3(BJ)": -88.8, "PBE0-D3(BJ)": -106.0, "r²SCAN-D4": -101.4}, {"member": "CoCl2 + SiH2 → Co(SiH2Cl)Cl (CoCl2 as a quartet) (Co(SiH2Cl)Cl as a quartet)", "note": "Its own record has doubts.", "ωB97M-V": -169.2, "PW6B95-D3(BJ)": -187.1, "PBE0-D3(BJ)": -195.7, "r²SCAN-D4": -203.9}], "agreement": {"margin": 4.0, "all methods": {"on_each_member's_sign": {"agree": 3, "disagree": 0}, "on_each_pair's_order": {"agree": 3, "disagree": 0}}, "PW6B95-D3(BJ) against ωB97M-V": {"on_each_member's_sign": {"agree": 3, "disagree": 0}, "on_each_pair's_order": {"agree": 3, "disagree": 0}, "mean_difference": -12.4, "mean_absolute_difference_as_percent_of_the_mean_size": 11.2, "mean_absolute_difference_in_changes_between_members_as_percent_of_their_mean_size": 10.0}, "PBE0-D3(BJ) against ωB97M-V": {"on_each_member's_sign": {"agree": 3, "disagree": 0}, "on_each_pair's_order": {"agree": 3, "disagree": 0}, "mean_difference": -27.0, "mean_absolute_difference_as_percent_of_the_mean_size": 24.3, "mean_absolute_difference_in_changes_between_members_as_percent_of_their_mean_size": 1.4}, "r²SCAN-D4 against ωB97M-V": {"on_each_member's_sign": {"agree": 3, "disagree": 0}, "on_each_pair's_order": {"agree": 3, "disagree": 0}, "mean_difference": -25.9, "mean_absolute_difference_as_percent_of_the_mean_size": 23.3, "mean_absolute_difference_in_changes_between_members_as_percent_of_their_mean_size": 16.3}}}]}